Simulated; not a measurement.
{"formula": "Y5Sn3Se", "space_group": "P6_3/mcm", "property": "Bader charges", "method": {"name": "r²SCAN, with Bader's analysis of the density", "program": "our DFT code", "known_error": "In our tests on over 100 crystals, our DFT code's and VASP's mean charges of an element differed by 0.01 e in the median, and by about 0.3 e at most, in perchlorates, where our DFT code's match a calculation with all the electrons."}, "notes": ["Sites are numbered by element in the order of the structure's list, and are given only where an element's atoms differ by 0.05 e or more.", "A Bader charge is not an oxidation state: in a salt it's usually smaller, and in an alloy it also counts how the atoms share the space.", "Our own script averages the atoms' charges, and gives any maximum of the density on a bond between two like atoms of a non-metal or metalloid to those atoms.", "Electrons between the atoms, as in an electride, count as an atom's unless the density has a maximum there.", "The values leave out spin–orbit coupling."], "caution": "The crystal's structure or ground state is in some doubt; see the notes after the results.", "structure": {"cell": {"a": 9.085, "c": 6.772}, "sites": [["Y", "4d", "1/3", "2/3", 0], ["Y", "6g", 0.252, 0, 0.25], ["Sn", "6g", 0.6033, 0, 0.25], ["Se", "2b", 0, 0, 0]], "relaxed_in": "r²SCAN", "starting_structure": "a guess, made by putting other elements into another crystal's structure, and relaxing or resizing it with learned potentials"}, "values": {"mean_charges_e": {"Y": 1.57, "Sn": -2.12, "Se": -1.49}, "charges_of_unlike_sites_e": {"Y1": 1.46, "Y2": 1.64}, "mean_basin_volumes_Å3": {"Y": 17.7, "Sn": 42.1, "Se": 27.2}}, "ground_state": {"method": "r²SCAN", "program": "our DFT code", "energy_above_hull_meV_per_atom": 0, "magnetic_order": "ferromagnetic", "kind_of_order_is_decided_in_this_method": false}, "notes_on_the_results": {"notes": ["The remaining notes are on the crystal's structure and ground state.", "The magnetic order is undecided, since the lowest states are too close to rank with confidence. DFT often gives a metal weak moments that the real one lacks, so this one's may not be real."]}, "run_times": {"this_property": ["Our DFT code, r²SCAN single point with Bader charges (18 atoms, 288 k-points, spin-polarised): 70 s on 16 vCPUs (AMD EPYC)."]}}